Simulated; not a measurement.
{"title": "Ordered monolayers of R–PO(OH)₂ (R = dodecyl) on bare β-Ga₂O₃(010)", "method": "Plane-wave PAW DFT in VASP 6.6.1, at 0 K with no vibrations. rev-vdW-DF2 relaxed the structures, and r²SCAN+rVV10, optB88-vdW and BEEF-vdW are single points on those. The three vdW-DFs use VASP's recommended PAW datasets at 500 eV, and r²SCAN+rVV10 harder ones at 600 eV. The single points have real-space projectors, a dipole correction and on a metal a finer mesh of k-points than the relaxations. Smearing is Gaussian, of 0.15 eV on a metal and otherwise 0.03, and energies are extrapolated to none. At each density, rigid molecules with extended chains were packed from random starts, the learned potential PET-MAD-S with D3 relaxed and varied the best of those, and DFT relaxed the lowest few. The free molecule is the lowest of up to four conformers, with its chain extended. A second search on the potential began from the lowest arrangements of the heads and their protons that it had found with ethyl tails.", "known_errors": "This kind of calculation missed our marks against measured monolayers, each of which was compared at its measured density, or else at the one with the lowest energy per molecule. For 33 layers the change of work function was off by 0.5 to 0.6 eV (69 to 87%, by the functional), mostly too negative, which is about as poor as guessing one value. Only 8 of those were measured from a clean face, and there rev-vdW-DF2 was off by 0.4 eV (56%). The tilts of 22 were off by 23° (109%), mostly too large. The thicknesses of 13 were off by 18%, and the densities of 18 by 19%, both mostly too small. The energies are unchecked. A second, harder search of 55 random layers found a packing over 0.1 eV lower for 3 of them, by up to 0.3 eV (16%). It moved their changes of work function, which depend strongly on the packing, by about 0.14 eV (12%) on average, and by up to 1.6 eV. Finer k-points moved 16 layers' energies by at most 0.02 eV (0.3% on average). The layer is a perfect crystal with at most three molecules in its cell, on a flat face. So small a cell can space the heads unevenly, which overstates a layer's crowding. A real layer has disordered chains, domains and pinholes, and may rebuild the face, as thiolates do on Cu, Ag and Au by binding adatoms. The search started from the stated form of the head, with acidic protons free to move, so another form may be lower. No barrier to forming the layer, or to its falling apart, was calculated. The energies leave out the entropy that a gas loses on binding, and any solvent, so they don't by themselves say which density forms. ", "face": {"name": "bare β-Ga₂O₃(010)", "made": "The slab was cut from the bulk crystal, with 6 planes, of which the lowest 2 are held. Its back is bare and relaxed. It keeps the lattice constants of r²SCAN+rVV10, and was relaxed again in each layer's own cell.", "known_error": "The values are for the face as it was prepared, unless a doubt says otherwise. "}, "molecule": {"formula": "C₁₂H₂₇O₃P", "smiles": "OP(=O)(O)CCCCCCCCCCCC", "R": "dodecyl"}, "equation": "R–PO(OH)₂ → RPO₃H* + H*", "notation": "* marks what is on the face, and a negative energy is downhill from the clean face and the gas. The H* is on one of the face's anions. A tilt is from the face's normal, and the thickness runs from the clean face's highest atom to each molecule's highest, both other than H, and is averaged over the cell's molecules. The change of work function is that of the vacuum level over the face, against that under the slab. It leaves out band bending.", "layers": [{"molecules_per_nm²": 4.37, "area_per_molecule_Å²": 22.9, "molecules_in_the_cell": 3, "k_points": "2×3", "energy_of_the_equation_per_molecule_eV": {"rev-vdW-DF2": -4.11, "r²SCAN+rVV10": -4.49, "optB88-vdW": -4.67}, "energy_per_area_in_rev-vdW-DF2_eV_per_nm²": -17.9, "tilt_of_each_tail_degrees": [38, 37, 38], "thickness_Å": 14.9, "gauche_bonds_within_the_cell's_tails": 0, "each_molecule's_bonds_to_the_face_Å": ["O–Ga 1.92", "O–Ga 1.91", "O–Ga 1.84, O–Ga 1.86"], "packings_relaxed_with_the_potential": 476, "DFT's_other_packings_above_it_eV_per_molecule": [0.05, 0.22], "notes_on_the_results": {"doubts": ["Protons moved as it relaxed. In each cell the molecules have given 4 to the face, where by the equation they give 3. The values are of the relaxed structure."]}}, {"molecules_per_nm²": 2.91, "area_per_molecule_Å²": 34.4, "molecules_in_the_cell": 2, "k_points": "2×3", "energy_of_the_equation_per_molecule_eV": {"rev-vdW-DF2": -4.62, "r²SCAN+rVV10": -5.1, "optB88-vdW": -5.18}, "energy_per_area_in_rev-vdW-DF2_eV_per_nm²": -13.4, "tilt_of_each_tail_degrees": [57, 60], "thickness_Å": 10.4, "gauche_bonds_within_the_cell's_tails": 0, "each_molecule's_bonds_to_the_face_Å": ["O–Ga 1.89, O–Ga 1.97, O–Ga 2.19", "O–Ga 1.92, O–Ga 1.98"], "packings_relaxed_with_the_potential": 464, "DFT's_other_packings_above_it_eV_per_molecule": [0.17, 0.37], "notes_on_the_results": {"doubts": ["Protons moved as it relaxed. In each cell the molecules have given 4 to the face, where by the equation they give 2. The values are of the relaxed structure.", "One of the face's O has moved by 3.6 Å under the layer, and the values include that change of the face."]}}, {"molecules_per_nm²": 1.46, "area_per_molecule_Å²": 68.7, "molecules_in_the_cell": 1, "k_points": "2×3", "energy_of_the_equation_per_molecule_eV": {"rev-vdW-DF2": -4.98, "r²SCAN+rVV10": -5.51, "optB88-vdW": -5.53}, "energy_per_area_in_rev-vdW-DF2_eV_per_nm²": -7.2, "tilt_of_each_tail_degrees": [78], "thickness_Å": 6.4, "gauche_bonds_within_the_cell's_tails": 1, "each_molecule's_bonds_to_the_face_Å": ["O–Ga 1.83, O–Ga 1.85"], "packings_relaxed_with_the_potential": 239, "DFT's_other_packings_above_it_eV_per_molecule": [0.13, 0.16], "notes_on_the_results": {"doubts": ["Protons moved as it relaxed. In each cell the molecules have given 2 to the face, where by the equation they give 1. The values are of the relaxed structure."]}}], "between_the_densities": {"molecules_per_nm²_with_the_lowest_energy_per_molecule": {"rev-vdW-DF2": 1.46, "r²SCAN+rVV10": 1.46, "optB88-vdW": 1.46, "BEEF-vdW": 1.46}, "one_density_is_within_0.05_eV_of_the_lowest_in_every_method": true, "energy_of_each_added_molecule_eV": {"from 1.46 to 2.91 per nm²": {"rev-vdW-DF2": -4.3, "optB88-vdW": -4.8, "BEEF-vdW": -3.5}, "from 2.91 to 4.37 per nm²": {"rev-vdW-DF2": -3.1, "r²SCAN+rVV10": -3.3, "optB88-vdW": -3.7}}, "note": "An added molecule's energy is a small difference between two layers, which magnifies their errors several times."}, "structure_of_one_layer": {"molecules_per_nm²": 4.37, "cell_Å": [[2.884, 11.854, 0.0], [-5.797, 0.0, 0.0], [0.0, 0.0, 48.0]], "atoms_Å": ["Ga -2.88 7.38 1.37 held", "Ga -0.05 4.48 1.37 held", "Ga 1.46 10.06 1.40 held", "Ga -4.38 1.80 1.40 held", "O -1.26 7.88 1.00 held", "O -1.66 3.98 1.00 held", "O 1.37 8.22 1.04 held", "O -4.30 3.64 1.04 held", "O -4.34 0.07 1.01 held", "O 1.42 11.79 1.01 held", "Ga -1.46 0.98 2.49 held", "Ga -1.47 10.88 2.49 held", "Ga -2.79 4.06 2.47 held", "Ga -0.13 7.80 2.47 held", "O 0.07 2.01 2.72 held", "O -2.99 9.85 2.72 held", "O -2.98 2.07 2.68 held", "O 0.05 9.79 2.68 held", "O 0.10 5.85 2.57 held", "O -3.03 6.01 2.57 held", "Ga -2.92 6.96 4.20", "Ga -0.00 4.91 4.19", "Ga 1.55 9.96 4.27", "Ga -4.47 1.90 4.26", "O -1.29 7.80 4.12", "O -1.63 4.06 4.10", "O 1.30 7.98 4.16", "O -4.23 3.88 4.15", "O -4.32 -0.03 4.14", "O -1.49 0.03 4.16", "Ga -1.46 1.04 5.72", "Ga -1.47 10.82 5.69", "Ga -2.81 4.03 5.65", "Ga -0.12 7.82 5.68", "O 0.13 1.96 5.77", "O -3.06 9.89 5.79", "O -3.04 2.05 5.69", "O 0.11 9.80 5.72", "O 0.07 5.91 5.73", "O -2.95 5.96 5.74", "Ga -2.87 6.97 7.29", "Ga 0.01 4.85 7.25", "Ga 1.49 9.99 7.32", "Ga -4.44 1.89 7.31", "O -1.26 7.84 7.29", "O -1.58 3.96 7.18", "O 1.36 7.97 7.25", "O -4.21 3.88 7.24", "O -1.43 11.82 7.26", "O -1.51 0.06 7.33", "Ga -1.57 1.09 8.89", "Ga -1.37 10.77 8.78", "Ga -2.72 3.96 8.71", "Ga 0.07 7.83 8.75", "O 0.03 1.99 8.76", "O -3.01 9.94 8.78", "O -3.08 2.11 8.69", "O 0.12 9.73 8.73", "O -0.12 5.90 8.79", "O -3.08 5.82 8.76", "O -2.01 3.91 10.49", "P -0.73 4.24 11.30", "O 0.55 3.91 10.52", "O -0.75 5.73 11.79", "C -0.78 3.34 12.85", "C -1.88 3.76 13.83", "C -1.87 2.91 15.11", "C -3.14 3.04 15.96", "C -3.20 2.00 17.08", "C -4.46 2.08 17.94", "C -4.51 1.01 19.03", "C -5.75 1.10 19.92", "C -5.79 0.05 21.03", "C -7.01 0.17 21.94", "C -7.01 -0.82 23.10", "C -8.23 -0.69 24.01", "H -2.68 6.34 9.55", "H -0.86 2.27 12.59", "H 0.22 3.48 13.31", "H -2.87 3.68 13.33", "H -1.76 4.83 14.09", "H -0.98 3.17 15.72", "H -1.74 1.84 14.84", "H -4.03 2.92 15.31", "H -3.21 4.06 16.38", "H -2.31 2.12 17.74", "H -3.12 0.99 16.64", "H -5.35 1.98 17.28", "H -4.54 3.09 18.40", "H -3.61 1.10 19.67", "H -4.46 0.01 18.57", "H -6.66 1.00 19.29", "H -5.81 2.11 20.37", "H -4.87 0.14 21.64", "H -5.76 -0.96 20.58", "H -7.93 0.04 21.35", "H -7.06 1.20 22.35", "H -6.95 -1.85 22.70", "H -6.08 -0.68 23.70", "H -8.21 -1.42 24.83", "H -9.16 -0.84 23.44", "H -8.28 0.32 24.46", "O 2.42 9.49 11.37", "P 2.33 7.96 11.18", "O 1.07 7.59 10.37", "O 3.62 7.43 10.48", "C 2.20 7.12 12.77", "C 1.08 7.58 13.70", "C 0.96 6.64 14.89", "C -0.20 6.93 15.84", "C -0.24 5.96 17.01", "C -1.46 6.10 17.92", "C -1.48 5.06 19.04", "C -2.71 5.15 19.95", "C -2.73 4.08 21.04", "C -3.95 4.16 21.95", "C -3.98 3.08 23.04", "C -5.21 3.17 23.94", "H 4.53 6.44 11.25", "H 2.07 6.04 12.52", "H 3.19 7.22 13.26", "H 0.12 7.61 13.15", "H 1.27 8.62 14.04", "H 1.91 6.66 15.47", "H 0.86 5.60 14.52", "H -1.15 6.87 15.27", "H -0.14 7.97 16.21", "H 0.68 6.07 17.61", "H -0.21 4.92 16.62", "H -2.38 6.01 17.32", "H -1.48 7.12 18.36", "H -0.57 5.16 19.65", "H -1.44 4.04 18.59", "H -3.63 5.06 19.34", "H -2.75 6.15 20.41", "H -1.81 4.18 21.66", "H -2.67 3.08 20.58", "H -4.87 4.07 21.34", "H -4.00 5.16 22.43", "H -3.93 2.08 22.56", "H -3.06 3.16 23.65", "H -5.22 2.38 24.70", "H -6.13 3.08 23.34", "H -5.25 4.14 24.46", "O -1.29 11.69 10.38", "P -0.08 11.74 11.34", "O 0.26 10.40 12.01", "O 1.20 12.25 10.61", "C -0.62 12.87 12.61", "C -1.87 12.39 13.37", "C -1.71 11.19 14.31", "C -2.93 11.10 15.22", "C -2.87 10.02 16.30", "C -4.06 10.12 17.25", "C -4.07 9.09 18.37", "C -5.27 9.23 19.30", "C -5.28 8.22 20.45", "C -6.50 8.34 21.36", "C -6.51 7.34 22.51", "C -7.74 7.46 23.40", "H 1.25 9.98 11.73", "H 0.23 13.00 13.31", "H -0.81 13.84 12.11", "H -2.67 12.18 12.64", "H -2.21 13.24 13.99", "H -0.79 11.31 14.92", "H -1.58 10.26 13.73", "H -3.84 10.96 14.60", "H -3.06 12.08 15.73", "H -1.93 10.11 16.87", "H -2.85 9.01 15.83", "H -5.00 10.03 16.67", "H -4.08 11.14 17.69", "H -3.13 9.19 18.96", "H -4.05 8.07 17.94", "H -6.20 9.13 18.71", "H -5.29 10.26 19.72", "H -4.36 8.33 21.05", "H -5.25 7.19 20.03", "H -7.43 8.21 20.76", "H -6.55 9.37 21.76", "H -6.44 6.32 22.10", "H -5.60 7.49 23.12", "H -7.74 6.72 24.22", "H -8.67 7.31 22.82", "H -7.81 8.47 23.86", "H 0.30 2.61 9.52", "H -3.33 9.88 9.74", "H 0.44 5.49 9.50"]}, "run_times": ["rev-vdW-DF2 relaxation of a molecule in VASP, with the learned potential PET-MAD-S choosing the steps, 4 runs (43 atoms): 391 to 605 s each on 32 vCPUs (AMD EPYC, Intel Xeon).", "single points of a molecule in VASP, in rev-vdW-DF2, optB88-vdW, BEEF-vdW (43 atoms): 412 s on 32 vCPUs (AMD EPYC).", "single points of a molecule in VASP, in r²SCAN+rVV10 (43 atoms): 683 s on 32 vCPUs (AMD EPYC).", "search over packings with the learned potential PET-MAD-S and D3, 21 runs (86 to 189 atoms): 675 to 3,826 s each on 32 vCPUs (AMD EPYC, Intel Xeon).", "rev-vdW-DF2 relaxation in VASP, with the learned potential PET-MAD-S choosing the steps, 13 runs (60 to 189 atoms): 924 to 2,717 s each on 32 vCPUs (AMD EPYC, Intel Xeon).", "single points in VASP, in rev-vdW-DF2, optB88-vdW, BEEF-vdW, 4 runs (60 to 189 atoms): 973 to 1,860 s each on 32 vCPUs (AMD EPYC).", "single points in VASP, in r²SCAN+rVV10, 4 runs (60 to 189 atoms): 3,939 to 6,140 s each on 32 vCPUs (AMD EPYC).", "single points in VASP, in rev-vdW-DF2, with spin, 3 runs (103 to 189 atoms): 914 to 1,352 s each on 32 vCPUs (AMD EPYC, Intel Xeon).", "search over packings with the learned potential PET-MAD-S and D3, 10 runs (73 to 103 atoms): 334 to 940 s each on 16 vCPUs (AMD EPYC, Intel Xeon)."]}